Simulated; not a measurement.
{"material": "Pnnm InS(010) on F-43m GaN(110)", "family": "junctions of semiconductors and insulators", "design": {"substrate": "GaN F-43m", "film": "InS", "fit": 1}, "method": "One abrupt interface between two stoichiometric slabs in vacuum, at 0 K, with the film strained to the substrate. Indices are on the axes of each space group's standard setting. Each crystal was relaxed beforehand in r²SCAN+rVV10 in VASP. The learned potential PET-MAD ranked its faces and endings, and with D3 chose the arrangement, and but for magnetic metals and some other magnets set the film's thinning and inner displacements and each slab's far face, which DFT holds as they are. r²SCAN+rVV10 in our DFT code (PAW, 480 eV, dipole correction) relaxed up to 6 Å on each side of the interface, and the same atoms of each slab alone, for up to three pairs of endings. The values are those of the pair with the highest work of separation less the cost of its two cuts, which is the potential's less what the bare slabs gain in DFT. Band edges are those of the unstrained bulk crystals in HSE06, plus any spin–orbit shift from r²SCAN in VASP, lined up by the atoms' potentials in each slab's middle, and followed to the interface along any field there.", "check_against_measurements": {"summary": "The valence offsets were compared with published measurements on 103 pairs, whatever face was measured, and the conduction offsets on 40, many of them derived from measured gaps. They were 0.91 and 0.93 eV off (root mean square). Half of the valence offsets were within 0.38 eV, but 19 missed by over 1 eV, and the worst by 3.9 eV. Sorted afterwards, those with a face that is said to be made neutral by a partly filled plane, or with a warning of a field, did no better than predicting no change, and those with a gap of over 6 eV were about 1.2 eV off. The work and the dipole are unchecked. About a fifth of the library was added after this comparison: most of its magnets, ordered alloys and semimetals, every crystal of over 24 atoms, and those with Pr, Nd or a noble gas.", "properties": {"valence offset": {"bar": "missed, with a mean error in a change of 0.92 eV, against a bar of 0.35 and 1.76 for predicting no change", "least_change_taken_as_resolved": "0.95 eV"}, "conduction offset": {"bar": "missed, with a mean error in a change of 0.70 eV, against a bar of 0.35 and 1.42 for predicting no change", "least_change_taken_as_resolved": "0.95 eV"}}}, "known_limit": "Our DFT code often warns that a k-mesh, which is shifted off Γ, lacks the crystal's symmetry. For 107 bulk crystals with that warning, the HSE06 gaps were within 0.1 eV of VASP's. Its effect on the slabs is untested.", "warnings": ["Nothing tests how far the two crystals would react in time, or whether this interface could be grown. Other faces, endings or oxygen contents can give very different values."], "substrate": {"formula": "GaN", "space_group": "F-43m", "lattice_lengths_A": [4.497, 4.497, 4.497], "face": "(110)", "cells_in_the_ending": 1, "outer_planes_before_relaxing": "GaN, GaN at 1.6 Å", "on_the_relaxed_bare_face": "each element's outermost atom lies at a depth of 0.0 Å for N and 0.2 Å for Ga", "hse06_gap_eV": 3.0, "r2scan_rvv10_gap_without_spin_orbit_coupling_eV": 2.14, "spin_orbit_coupling_included": true, "bare_ionisation_energy_eV": 6.66, "bare_electron_affinity_eV": 3.66}, "film": {"formula": "InS", "space_group": "Pnnm", "lattice_lengths_A": [4.488, 10.7, 3.954], "face": "(010)", "cells_in_the_ending": 1, "outer_planes_before_relaxing": "S, In at 0.4 Å, In at 2.9 Å", "on_the_relaxed_bare_face": "each element's outermost atom lies at a depth of 0.0 Å for S and 1.0 Å for In", "note": "The lattice lengths are the unstrained crystal's, and the bare levels the strained film's.", "hse06_gap_eV": 1.89, "r2scan_rvv10_gap_without_spin_orbit_coupling_eV": 1.48, "spin_orbit_coupling_included": true, "bare_ionisation_energy_eV": 6.9, "bare_electron_affinity_eV": 5.01}, "fit": "4 cells of InS(010) on 5 of GaN(110), with [100] along [001], in 71.5 Å² and 200 atoms; the film is strained by +0.5% and +0.2% in the plane and +0.0% along its normal", "values": {"valence_offset_eV": 1.4, "conduction_offset_eV": 0.29, "work_of_separation_J_per_m2": 1.83, "shortest_distance_across_A": 2.22, "interface_dipole_eV": 1.64, "alignment": "staggered (type II), with the lower conduction edge in GaN and the higher valence edge in InS"}, "standard_errors": {}, "definitions": {"valence_offset_eV": "The film's valence edge less the substrate's.", "conduction_offset_eV": "The film's conduction edge less the substrate's.", "work_of_separation_J_per_m2": "The energy to part the interface into two relaxed slabs, with the film still strained.", "shortest_distance_across_A": "The shortest distance between an atom of the substrate and one of the film.", "interface_dipole_eV": "How far joining raises the film's levels against the substrate's, from where a common vacuum level puts them."}, "search": ["the learned potential PET-MAD, with D3's dispersion, relaxed 32 placings, and has a work of separation of 1.84 J/m² for this one", "GaN ends, before relaxing and in one cell of its face, in GaN, GaN at 1.6 Å", "InS ends, before relaxing and in one cell of its face, in S, In at 0.4 Å, In at 2.9 Å"], "other_endings": [], "bonding": "shortest distance across 2.22 Å (In–N, the film's atom first); contacts within 1.17 times their covalent radii and 0.7 Å of both atoms' shortest: In–N 7.0 per nm² at 2.22–2.49 Å, S–Ga 5.6 per nm² at 2.26–2.28 Å, In–Ga 1.4 per nm² at 2.90 Å", "structure": {"cell_A": [[0.0, 4.497, 0.0], [-15.898, 0.0, 0.0], [0.0, 0.0, 57.6]], "symbols": "Ga N Ga N Ga N Ga N Ga N Ga N Ga N Ga N Ga N Ga N Ga N Ga N Ga N Ga N Ga N Ga N Ga N Ga N Ga N Ga N Ga N Ga N Ga N Ga N Ga N Ga N Ga N Ga N Ga N Ga N Ga N Ga N Ga N Ga N Ga N Ga N Ga N Ga N Ga N Ga N Ga N Ga N Ga N Ga N Ga N Ga N Ga N Ga N Ga N Ga N Ga N Ga N Ga N Ga N Ga N Ga N Ga N Ga N Ga N Ga N S In In S S In In S S In In S S In In S S In In S S In In S S In In S S In In S S In In S S In In S S In In S S In In S S In In S S In In S S In In S S In In S S In In S S In In S S In In S S In In S", "substrate_atoms": 120, "positions_from_the_learned_potential_A": [[-11.13, 2.47, 6.81], [-9.54, 3.36, 6.58], [-12.72, 0.02, 8.14], [-11.13, 1.12, 8.18], [-11.13, 2.26, 9.79], [-12.72, 3.38, 9.76], [-12.72, 0.0, 11.36], [-11.13, 1.12, 11.36], [-11.13, 2.25, 12.95], [-12.72, 3.37, 12.95], [-9.54, 0.0, 14.54], [-11.13, 1.12, 14.54], [-11.13, 2.25, 16.13], [-9.54, 3.37, 16.13], [-12.72, 0.0, 17.72], [-11.13, 1.12, 17.72], [-11.14, 2.24, 19.31], [-12.72, 3.38, 19.33], [-12.72, 0.0, 20.92], [-11.13, 1.14, 20.93], [-11.09, 2.25, 22.54], [-12.7, 3.36, 22.53], [-12.64, 0.05, 24.06], [-10.98, 1.1, 24.13], [-7.95, 2.47, 6.81], [-6.36, 3.36, 6.58], [-9.54, 0.02, 8.14], [-7.95, 1.12, 8.18], [-7.95, 2.26, 9.79], [-9.54, 3.38, 9.76], [-9.54, 0.0, 11.36], [-7.95, 1.12, 11.36], [-7.95, 2.25, 12.95], [-9.54, 3.37, 12.95], [-6.36, 0.0, 14.54], [-7.95, 1.12, 14.54], [-7.95, 2.25, 16.13], [-6.36, 3.37, 16.13], [-9.54, 0.0, 17.72], [-7.95, 1.12, 17.72], [-7.97, 2.26, 19.27], [-9.55, 3.37, 19.3], [-9.55, 0.0, 20.87], [-7.96, 1.11, 20.84], [-7.96, 2.25, 22.4], [-9.51, 3.38, 22.47], [-9.36, 0.02, 24.02], [-7.81, 1.17, 23.98], [-4.77, 2.47, 6.81], [-3.18, 3.36, 6.58], [-6.36, 0.02, 8.14], [-4.77, 1.12, 8.18], [-4.77, 2.26, 9.79], [-6.36, 3.38, 9.76], [-6.36, 0.0, 11.36], [-4.77, 1.12, 11.36], [-4.77, 2.25, 12.95], [-6.36, 3.37, 12.95], [-3.18, 0.0, 14.54], [-4.77, 1.12, 14.54], [-4.77, 2.25, 16.13], [-3.18, 3.37, 16.13], [-6.36, 0.0, 17.72], [-4.77, 1.12, 17.72], [-4.75, 2.26, 19.27], [-6.36, 3.34, 19.25], [-6.36, 0.02, 20.74], [-4.76, 1.11, 20.84], [-4.76, 2.25, 22.4], [-6.36, 3.31, 22.28], [-6.36, 0.12, 23.57], [-4.91, 1.17, 23.98], [-1.59, 2.47, 6.81], [-15.9, 3.36, 6.58], [-3.18, 0.02, 8.14], [-1.59, 1.12, 8.18], [-1.59, 2.26, 9.79], [-3.18, 3.38, 9.76], [-3.18, 0.0, 11.36], [-1.59, 1.12, 11.36], [-1.59, 2.25, 12.95], [-3.18, 3.37, 12.95], [-0.0, 0.0, 14.54], [-1.59, 1.12, 14.54], [-1.59, 2.25, 16.13], [-0.0, 3.37, 16.13], [-3.18, 0.0, 17.72], [-1.59, 1.12, 17.72], [-1.58, 2.24, 19.31], [-3.17, 3.37, 19.3], [-3.17, 0.0, 20.87], [-1.59, 1.14, 20.93], [-1.64, 2.26, 22.55], [-3.22, 3.38, 22.47], [-3.36, 0.03, 24.03], [-1.74, 1.1, 24.13], [-14.31, 2.47, 6.81], [-12.72, 3.36, 6.58], [-15.9, 0.02, 8.14], [-14.31, 1.12, 8.18], [-14.31, 2.26, 9.79], [-15.9, 3.38, 9.76], [0.0, 0.0, 11.36], [-14.31, 1.12, 11.36], [-14.31, 2.25, 12.95], [0.0, 3.37, 12.95], [-12.72, 0.0, 14.54], [-14.31, 1.12, 14.54], [-14.31, 2.25, 16.13], [-12.72, 3.37, 16.13], [0.0, 0.0, 17.72], [-14.31, 1.12, 17.72], [-14.31, 2.24, 19.33], [-15.89, 3.38, 19.33], [-0.0, 0.0, 20.92], [-14.31, 1.13, 20.95], [-14.31, 2.26, 22.56], [-0.03, 3.36, 22.53], [-0.09, 0.05, 24.06], [-14.31, 1.09, 24.14], [-8.37, 4.11, 51.02], [-6.39, 0.65, 50.03], [-6.37, 2.01, 47.61], [-8.35, 3.59, 47.27], [-6.37, 1.35, 45.18], [-8.35, 4.25, 44.82], [-8.35, 3.13, 42.27], [-6.37, 1.53, 41.9], [-8.35, 3.78, 39.83], [-6.37, 0.88, 39.47], [-6.37, 2.0, 36.92], [-8.35, 3.59, 36.55], [-6.37, 1.35, 34.48], [-8.35, 4.25, 34.12], [-8.35, 3.13, 31.57], [-6.37, 1.53, 31.2], [-8.33, 3.81, 29.13], [-6.36, 0.93, 28.68], [-6.37, 1.89, 25.87], [-8.66, 3.51, 25.96], [-12.34, 4.11, 51.02], [-10.36, 0.65, 50.03], [-10.34, 2.01, 47.61], [-12.33, 3.59, 47.27], [-10.34, 1.35, 45.18], [-12.33, 4.25, 44.82], [-12.33, 3.13, 42.27], [-10.34, 1.53, 41.9], [-12.33, 3.78, 39.83], [-10.34, 0.88, 39.47], [-10.34, 2.0, 36.92], [-12.33, 3.59, 36.55], [-10.34, 1.35, 34.48], [-12.33, 4.25, 34.12], [-12.33, 3.13, 31.57], [-10.34, 1.53, 31.2], [-12.34, 3.77, 29.18], [-10.36, 0.87, 28.75], [-10.57, 1.88, 26.17], [-12.48, 3.57, 26.1], [-0.42, 4.11, 51.02], [-14.34, 0.65, 50.03], [-14.31, 2.01, 47.61], [-0.4, 3.59, 47.27], [-14.32, 1.35, 45.18], [-0.4, 4.25, 44.82], [-0.4, 3.13, 42.27], [-14.32, 1.53, 41.9], [-0.4, 3.78, 39.83], [-14.32, 0.88, 39.47], [-14.32, 2.0, 36.92], [-0.4, 3.59, 36.55], [-14.32, 1.35, 34.48], [-0.4, 4.25, 34.12], [-0.4, 3.13, 31.57], [-14.32, 1.53, 31.2], [-0.4, 3.77, 29.18], [-14.31, 0.86, 28.78], [-14.32, 1.86, 26.19], [-0.26, 3.57, 26.1], [-4.4, 4.11, 51.02], [-2.41, 0.65, 50.03], [-2.39, 2.01, 47.61], [-4.38, 3.59, 47.27], [-2.39, 1.35, 45.18], [-4.38, 4.25, 44.82], [-4.38, 3.13, 42.27], [-2.39, 1.53, 41.9], [-4.38, 3.78, 39.83], [-2.39, 0.88, 39.47], [-2.39, 2.0, 36.92], [-4.38, 3.59, 36.55], [-2.39, 1.35, 34.48], [-4.38, 4.25, 34.12], [-4.38, 3.13, 31.57], [-2.39, 1.53, 31.2], [-4.4, 3.81, 29.13], [-2.37, 0.87, 28.75], [-2.16, 1.89, 26.16], [-4.08, 3.51, 25.96]], "relaxed_positions_A": [[-11.13, 2.47, 6.81], [-9.54, 3.36, 6.58], [-12.72, 0.02, 8.14], [-11.13, 1.12, 8.18], [-11.13, 2.26, 9.79], [-12.72, 3.38, 9.76], [-12.72, 0.0, 11.36], [-11.13, 1.12, 11.36], [-11.13, 2.25, 12.95], [-12.72, 3.37, 12.95], [-9.54, 0.0, 14.54], [-11.13, 1.12, 14.54], [-11.13, 2.25, 16.13], [-9.54, 3.37, 16.13], [-12.72, 0.0, 17.72], [-11.13, 1.12, 17.72], [-11.14, 2.24, 19.32], [-12.72, 3.38, 19.33], [-12.72, -0.0, 20.93], [-11.13, 1.14, 20.94], [-11.09, 2.25, 22.57], [-12.69, 3.36, 22.53], [-12.64, 0.05, 24.07], [-10.98, 1.09, 24.14], [-7.95, 2.47, 6.81], [-6.36, 3.36, 6.58], [-9.54, 0.02, 8.14], [-7.95, 1.12, 8.18], [-7.95, 2.26, 9.79], [-9.54, 3.38, 9.76], [-9.54, 0.0, 11.36], [-7.95, 1.12, 11.36], [-7.95, 2.25, 12.95], [-9.54, 3.37, 12.95], [-6.36, 0.0, 14.54], [-7.95, 1.12, 14.54], [-7.95, 2.25, 16.13], [-6.36, 3.37, 16.13], [-9.54, 0.0, 17.72], [-7.95, 1.12, 17.72], [-7.97, 2.26, 19.28], [-9.55, 3.37, 19.3], [-9.56, 0.0, 20.88], [-7.96, 1.11, 20.83], [-7.96, 2.25, 22.41], [-9.51, 3.38, 22.47], [-9.36, 0.03, 24.03], [-7.81, 1.16, 23.98], [-4.77, 2.47, 6.81], [-3.18, 3.36, 6.58], [-6.36, 0.02, 8.14], [-4.77, 1.12, 8.18], [-4.77, 2.26, 9.79], [-6.36, 3.38, 9.76], [-6.36, 0.0, 11.36], [-4.77, 1.12, 11.36], [-4.77, 2.25, 12.95], [-6.36, 3.37, 12.95], [-3.18, 0.0, 14.54], [-4.77, 1.12, 14.54], [-4.77, 2.25, 16.13], [-3.18, 3.37, 16.13], [-6.36, 0.0, 17.72], [-4.77, 1.12, 17.72], [-4.75, 2.26, 19.28], [-6.36, 3.34, 19.25], [-6.36, 0.02, 20.75], [-4.76, 1.11, 20.83], [-4.76, 2.25, 22.41], [-6.36, 3.31, 22.28], [-6.36, 0.1, 23.59], [-4.92, 1.16, 23.98], [-1.59, 2.47, 6.81], [-15.9, 3.36, 6.58], [-3.18, 0.02, 8.14], [-1.59, 1.12, 8.18], [-1.59, 2.26, 9.79], [-3.18, 3.38, 9.76], [-3.18, 0.0, 11.36], [-1.59, 1.12, 11.36], [-1.59, 2.25, 12.95], [-3.18, 3.37, 12.95], [0.0, 0.0, 14.54], [-1.59, 1.12, 14.54], [-1.59, 2.25, 16.13], [0.0, 3.37, 16.13], [-3.18, 0.0, 17.72], [-1.59, 1.12, 17.72], [-1.58, 2.24, 19.32], [-3.16, 3.37, 19.3], [-3.16, 0.0, 20.88], [-1.59, 1.14, 20.94], [-1.64, 2.25, 22.57], [-3.21, 3.38, 22.47], [-3.36, 0.03, 24.03], [-1.74, 1.09, 24.14], [-14.31, 2.47, 6.81], [-12.72, 3.36, 6.58], [-15.9, 0.02, 8.14], [-14.31, 1.12, 8.18], [-14.31, 2.26, 9.79], [-15.9, 3.38, 9.76], [0.0, 0.0, 11.36], [-14.31, 1.12, 11.36], [-14.31, 2.25, 12.95], [0.0, 3.37, 12.95], [-12.72, 0.0, 14.54], [-14.31, 1.12, 14.54], [-14.31, 2.25, 16.13], [-12.72, 3.37, 16.13], [0.0, 0.0, 17.72], [-14.31, 1.12, 17.72], [-14.31, 2.24, 19.33], [-15.89, 3.38, 19.33], [-0.0, -0.0, 20.93], [-14.31, 1.13, 20.96], [-14.31, 2.26, 22.58], [-0.03, 3.36, 22.53], [-0.08, 0.05, 24.07], [-14.31, 1.08, 24.15], [-8.37, 4.09, 51.05], [-6.38, 0.63, 50.06], [-6.36, 1.99, 47.64], [-8.35, 3.58, 47.3], [-6.36, 1.33, 45.21], [-8.35, 4.23, 44.85], [-8.35, 3.11, 42.29], [-6.36, 1.52, 41.93], [-8.35, 3.76, 39.86], [-6.36, 0.86, 39.5], [-6.36, 1.98, 36.94], [-8.35, 3.57, 36.58], [-6.36, 1.33, 34.51], [-8.35, 4.23, 34.15], [-8.35, 3.11, 31.59], [-6.36, 1.52, 31.23], [-8.32, 3.8, 29.15], [-6.36, 0.94, 28.72], [-6.36, 1.89, 25.87], [-8.66, 3.52, 25.96], [-12.34, 4.09, 51.05], [-10.36, 0.63, 50.06], [-10.34, 1.99, 47.64], [-12.33, 3.58, 47.3], [-10.34, 1.33, 45.21], [-12.33, 4.23, 44.85], [-12.33, 3.11, 42.29], [-10.34, 1.52, 41.93], [-12.33, 3.76, 39.86], [-10.34, 0.86, 39.5], [-10.34, 1.98, 36.94], [-12.33, 3.57, 36.58], [-10.34, 1.33, 34.51], [-12.33, 4.23, 34.15], [-12.33, 3.11, 31.59], [-10.34, 1.52, 31.23], [-12.33, 3.74, 29.2], [-10.37, 0.84, 28.79], [-10.57, 1.87, 26.2], [-12.48, 3.57, 26.09], [-0.42, 4.09, 51.05], [-14.33, 0.63, 50.06], [-14.31, 1.99, 47.64], [-0.4, 3.58, 47.3], [-14.31, 1.33, 45.21], [-0.4, 4.23, 44.85], [-0.4, 3.11, 42.29], [-14.31, 1.52, 41.93], [-0.4, 3.76, 39.86], [-14.31, 0.86, 39.5], [-14.31, 1.98, 36.94], [-0.4, 3.57, 36.58], [-14.31, 1.33, 34.51], [-0.4, 4.23, 34.15], [-0.4, 3.11, 31.59], [-14.31, 1.52, 31.23], [-0.39, 3.74, 29.2], [-14.31, 0.84, 28.82], [-14.31, 1.84, 26.23], [-0.25, 3.57, 26.09], [-4.39, 4.09, 51.05], [-2.41, 0.63, 50.06], [-2.39, 1.99, 47.64], [-4.38, 3.58, 47.3], [-2.39, 1.33, 45.21], [-4.38, 4.23, 44.85], [-4.38, 3.11, 42.29], [-2.39, 1.52, 41.93], [-4.38, 3.76, 39.86], [-2.39, 0.86, 39.5], [-2.39, 1.98, 36.94], [-4.38, 3.57, 36.58], [-2.39, 1.33, 34.51], [-4.38, 4.23, 34.15], [-4.38, 3.11, 31.59], [-2.39, 1.52, 31.23], [-4.41, 3.8, 29.15], [-2.36, 0.84, 28.79], [-2.15, 1.87, 26.2], [-4.06, 3.52, 25.96]], "largest_force_eV_per_A": 0.054}, "run_times": ["structure search with the learned potential PET-MAD and D3 (200 atoms): 445 s on 16 vCPUs (AMD EPYC).", "r²SCAN+rVV10 potentials and edges of a bulk crystal in our DFT code, 2 runs (2 to 8 atoms): 6 to 10 s each on 16 vCPUs (AMD EPYC, Intel Xeon).", "HSE06 band edges of a bulk crystal in our DFT code, 2 runs (2 to 8 atoms): 4 to 8 s each on 16 vCPUs (AMD EPYC).", "r²SCAN+rVV10 relaxation of a slab in our DFT code, 3 runs (80 to 200 atoms): 107 to 940 s each on 16 vCPUs (AMD EPYC, Intel Xeon).", "r²SCAN+rVV10 single point of a slab in our DFT code (200 atoms): 195 s on 60 vCPUs (Intel Xeon).", "r²SCAN+rVV10 single point of a slab in our DFT code, 2 runs (80 to 120 atoms): 95 to 130 s each on 16 vCPUs (Intel Xeon)."]}